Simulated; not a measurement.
{"formula": "CuV2F12", "space_group": "P-1", "property": "effective masses", "method": {"name": "r²SCAN+rVV10 without spin–orbit coupling or phonons, as the bare bands' conductivity masses, averaged over each edge's carriers at 300 K", "program": "The DFT code and BoltzTraP2 26.3.1", "known_error": "We have no test on magnets or on bands as narrow as its electrons' and holes', whose masses depend strongly on the functional, and whose real carriers often hop as small polarons."}, "notes": ["A carrier's mass is the harmonic mean over directions.", "The distance to the next band is the least at one k-point, among the states within 0.1 eV of the edge.", "A density-of-states mass is that of one band with both spins which would hold as many carriers.", "The moments are held in their order, which a real crystal may have lost at 300 K. Another order, even of nearly the same energy, can halve or double a heavy mass.", "Values are capped at 50 mₑ. A heavier mass is only rough, and the interpolation's noise can make it far too light.", "Coordinates of k are in the reciprocal axes of the conventional cell.", "The remaining notes are on the crystal's structure and ground state.", "Without a U, the gap in r²SCAN+rVV10 of a compound with moments on an open d shell can be several times too narrow.", "r²SCAN+rVV10 can choose the wrong magnetic order, or give one to a crystal that really has none."], "caution": "Some of these results are doubtful; see the notes after them.", "structure": {"cell": {"a": 4.825, "b": 5.131, "c": 8.432, "alpha": 75.56, "beta": 87.9, "gamma": 62.92}, "sites": [["Cu", "1a", 0, 0, 0], ["V", "2i", 0.2285, 0.5108, 0.7321], ["F", "2i", 0.1705, 0.2662, 0.2781], ["F", "2i", 0.1937, 0.2551, 0.9312], ["F", "2i", 0.2068, 0.2691, 0.6307], ["F", "2i", 0.2576, 0.7393, 0.8708], ["F", "2i", 0.2849, 0.741, 0.5632], ["F", "2i", 0.3601, 0.7124, 0.2124]], "relaxed_in": "r²SCAN+rVV10", "starting_structure": "a guess, made by putting other elements into another crystal's structure, and relaxing or resizing it with learned potentials"}, "values": {"electron_mass_mₑ": 14, "electron_masses_by_direction_mₑ": {"at 23° from [110]": 6.9, "at 6° from [1−1−1]": 16, "at 24° from the normal to the bc plane": "over 50"}, "electron_mass_within_layers_mₑ": 12, "electron_density_of_states_mass_mₑ": 11, "effective_density_of_conduction_states_at_300_K_per_cm3": 9.7e+20, "conduction_bottom_at": "near k = (−0.39, 0.24, 0.38)", "distance_to_the_next_conduction_band_of_its_spin_eV": 0.08, "distance_to_the_conduction_bottom_of_the_other_spin_eV": 0.15, "hole_mass_mₑ": 36, "hole_masses_by_direction_mₑ": {"at 6° from a": 13, "at 13° from the normal to the ac plane": "over 50", "at 3° from the normal to the ab plane": "over 50"}, "hole_mass_within_layers_mₑ": 24, "hole_density_of_states_mass_mₑ": 13, "effective_density_of_valence_states_at_300_K_per_cm3": 1.2e+21, "valence_top_at": "zone-boundary point k = (0.5, 0, −0.5)", "distance_to_the_next_valence_band_of_its_spin_eV": 0.86, "distance_to_the_valence_top_of_the_other_spin_eV": 0.83}, "ground_state": {"method": "r²SCAN+rVV10", "program": "dft", "energy_above_hull_meV_per_atom": 0, "magnetic_order": "ferromagnetic", "kind_of_order_is_decided_in_this_method": false}, "notes_on_the_results": {"notes": ["Electrons, whose edge lies at a point near k = (−0.39, 0.24, 0.38): 6.89 mₑ at 23° from [110], 15.5 at 6° from [1−1−1] and 84 at 24° from the normal to the bc plane, with a harmonic mean of 13.5. Within the layers the mass runs from 7.33 mₑ at 13° from b to 40.2 at 14° from the normal to the bc plane, with a harmonic mean of 12.4. Their density-of-states mass, that of one band with both spins which would hold as many carriers as all their valleys do, is 11.4 mₑ. At the edge's own wavevector, the next band of its spin lies 0.25 eV higher. Among the states within 0.1 eV of the edge, that vertical distance falls to about 0.08 eV. The other spin's edge lies about 0.15 eV higher.", "Holes, whose edge lies at the zone-boundary point k = (0.5, 0, −0.5): 13.2 mₑ at 6° from a, 120 at 13° from the normal to the ac plane and 1400 at 3° from the normal to the ab plane, with a harmonic mean of 35.6. Within the layers the mass runs from 13.2 mₑ at 6° from a to 120 at 16° from the normal to the ac plane, with a harmonic mean of 23.9, or 20.9 with the heavier counted as 50. Their density-of-states mass, that of one band with both spins which would hold as many carriers as all their valleys do, is 13.3 mₑ. At the edge's own wavevector, the next band of its spin lies 0.94 eV lower. Among the states within 0.1 eV of the edge, that vertical distance falls to about 0.86 eV. The other spin's edge lies about 0.83 eV lower.", "The gap of these bands, 1.10 eV, is well under HSE06's, 3.49, but HSE06 can overstate the gaps of such compounds, so either may be the nearer.", "The remaining notes are on the crystal's structure and ground state.", "The magnetic order is undecided, since the lowest states are too close to rank with confidence."]}, "run_times": {"this_property": ["r²SCAN+rVV10 single point with band energies, 5 runs (15 atoms, 224 k-points, spin-polarised): from 19 s (bands at 1 k-point) to 46 s (bands at 320 k-points) on 16 vCPUs (AMD EPYC), summing to 2.6 min.", "BoltzTraP2, band interpolation and Boltzmann transport (15 atoms, 13 bands, 423 irreducible k-points): 10 s on 4 vCPUs (AMD EPYC).", "Together these used 43 vCPU-minutes."]}}